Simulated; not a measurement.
{"film": "amorphous In–Hf–Zn oxide (In:Hf:Zn = 3:1:2)", "defect": "an oxygen vacancy", "series": "Oxygen vacancies in amorphous In–Hf–Zn oxide (In:Hf:Zn = 3:1:2), from site to site", "method": "Plane-wave PAW DFT in our DFT code, at the one k-point (¼, ¼, ¼) and at the film's own fixed lattice. r²SCAN found the structures, with the middle of a smooth cutoff at 330 eV in the searches and then at 540 eV. HSE06, DD-PBE0 and HISS are single points at those structures, at 510 eV. DD-PBE0 has 1/ε∞ = 0.251 of exact exchange, by the film's calculated ε∞, and HISS is a double range-separated hybrid. An even number of electrons was relaxed without spin, and then tested for a lower magnetic state in r²SCAN, but in the hybrids only at saddles with a narrow gap. \"HSE06, relaxed\" is no single point, but has each structure converged again in HSE06. At each charge DFT relaxed starting structures about the site, and for a full shell that stayed there a learned potential proposed more. The lowest form at the site was taken, which needn't be the lowest in the cell. Where hops were searched, it then settled, step by step, into any lower minimum that it reaches with its electrons kept, either over less than 0.2 eV or, if that minimum is no hop away, by a way no higher than its lowest hop. Values are for the settled form unless they say otherwise. A vacancy lies at that O site of the perfect film which is left over when all O are matched to those by the least movement, so it can move while trapped electrons stay on some of the same metals. An ionised one often settles at another site, and its main level then includes that move. Annealing, which wasn't done, would let an ionised one find lower sites and the glass close up further about it, and so raise its levels. Where no other start held two electrons, some moved metals or an O by 1 to 3 Å to make room for them, and how fast such a form arises is unknown. A hop moves an O or H by over 1.5 Å to another site, or changes what an H is bonded to. It keeps any trapped electrons at every minimum and saddle on its way, and in r²SCAN has a barrier back of at least 0.15 eV. Its barrier is r²SCAN's highest saddle over the start, with no zero-point energy or correction for images. Where it has several, those within 0.1 eV of that one were tested too, and some lower ones, as where its prefactor is large. Its rate adds the waiting time over any of them that lengthens the wait by a quarter or more in some method. An untested one may still be the slowest. A rate is along that one way, and counts no time in any minimum but the start. A hop's end may fall further. A single hop may be undone, so these aren't the activation energies of diffusion. Climbing-image nudged elastic bands (NEBs) ran towards the likeliest neighbouring minima. A saddle was sought at each hump, and any that converged was relaxed down both sides, until saddles, or NEBs with no hump, joined the two ends, or a few rounds had run. The lowest hops found are given, with each sort of end in turn. Rates are from harmonic transition-state theory with quantum modes and no thermal expansion, times Skodje and Truhlar's tunnelling factor for a parabolic barrier. A prefactor is one saddle's rate divided by exp(−barrier/kT), so it includes the zero-point energy, which the barrier leaves out. Every method's rate has r²SCAN's prefactor, in which any other mode within 15 cm⁻¹ of zero counts as 15. The modes are the whole cell's, at the lower cutoff. Structures and charges are r²SCAN's. A metal counts as bonded to O and to H within 2.65 and 2.45 Å for In, 2.75 and 2.45 Å for Hf and 2.5 and 2.25 Å for Zn. A bond to O is broken or made if it passes that by 0.15 Å on both sides. Coordinates are in Å from the O, the vacant site, the H or the middle of two H.", "film's_making": "The film is modelled by 6 cubic and periodic cells of 145 atoms, with no surface and no hydrogen of their own. They're fully oxidised (In at +3, Hf at +4, Zn at +2), so no cation dopes them, and they have no carriers. A learned potential cooled each from a melt, at 30 K/ps from 1,900 to 700 K, at no pressure. Its cations began mixed at random, and cells so small can't show whether they would separate. 1 more of this film's cells was dropped for beginning to crystallise. r²SCAN relaxed the cells to zero pressure, though a cube keeps a shear stress, mostly of 1 to 2 GPa, and aged them: it put a vacancy (neutral, and +2) or a proton at each O, or a hydride beside each metal atom, relaxed, undid that and relaxed again, and kept forms that were over 0.04 eV lower with no O–O or metal–metal bond. A wider search can still find lower ones. A sputtered or ALD film isn't made so, and its structure may differ.", "known_errors": "A random sample of defects was repeated, across some tens of amorphous oxides of In or Sn with various other cations. At the same structures, 55 r²SCAN barriers differed in VASP by 0.04 eV (root mean square; 5% of their mean). Against the RPA at the same structures, 227 barriers differed by 14% of their mean in r²SCAN, 8% in HSE06, 7% in DD-PBE0 and 18% in HISS (root mean squares). On average r²SCAN's were 7% lower, and HISS's 7% higher. The following tests are of the same methods in amorphous In–Ga–Zn oxides, and not in this film. At 34 sites r²SCAN's search was repeated with twice the effort and another seed. Of their 50 lowest barriers, 37 stayed within 0.05 eV. The rest moved by a median of 24%, and three several-fold, mostly as the defect began in another form. At the full cutoff and with opposite finite differences, 12 hops' r²SCAN prefactors moved by 0.08 of a decade (root mean square; 20%), but the harmonic approximation itself wasn't tested. Converged again in cells eight times as large, in r²SCAN at the lower cutoff, 61 barriers moved by 0.10 eV (root mean square; 12% of their mean), and most where the defect rearranges the film widely. Nine more had saddles whose filled level lay over r²SCAN's conduction edge or within 0.3 eV of it, and at least four of those ionised. Even with their electrons kept at the defect, the nine fell by 25% on average (17% in HSE06 at those structures), and two by over 75%. ", "lab_check": "Nothing that this method gives for defects in this film has been checked against measurements. Against six measured amorphous oxides with Sn or Mg, HSE06's gaps were on average 31% too narrow, and HISS's and DD-PBE0's 12 and 15% off (root mean squares). What follows is of the same method in oxides of In, Ga and Zn alone. We found no measured barrier or rate that is known to be this defect's, so these values are unchecked. Models of films' anneals and transistors' drift that were built on like calculations have missed their tests against measurements.", "cell": {"atoms": "In30 Hf10 Zn20 O85", "side_Å": 12.2, "film's_density_g/cm³": 7.16}, "site": "cell 1, site 98 (In4), an O that was chosen at random, apart from its cell's others", "charges": [{"charge": "+2", "start": {"vacant_O_site_in_the_perfect_film,_which_isn't_the_chosen_one": {"its_metals_(and_how_many_O_each_has)": "Zn at 1.98 Å (4 O), In at 2.15 Å (5 O), In at 2.16 Å (5 O), In at 2.33 Å (6 O)", "Bader_charge_e": -1.27, "electron's_potential_energy_over_the_mean_at_O_eV": -0.17}}, "search": "21 relaxations at neighbouring places, 34 NEBs and 39 saddles", "hops": [{"hop": "the vacancy moves", "saddles_on_the_way": 3, "film's_change": {"furthest_move": "O by 1.77 Å", "move_over_0.5_Å": "8 O, 3 In and 1 Zn", "bonds_broken": "7 In–O, 1 Hf–O and 4 Zn–O", "bonds_made": "4 In–O and 3 Zn–O"}, "saddle": {"its_unstable_mode_moves_most": "O", "moving_O's_metals": "Zn at 1.96 Å (4 O), In at 2.15 Å (5 O), In at 2.30 Å (6 O), Zn at 2.39 Å (4 O)", "atoms_within_3.5_Å_of_the_moving_O_xyz": "O 0.00 0.00 0.00; Zn -0.61 1.40 -1.23; In 0.55 -1.28 1.64; In 2.11 0.00 -0.90; Zn -0.53 -1.47 -1.81; Zn -0.33 1.43 2.11; O 1.00 1.14 -2.33; O 1.36 -1.92 -1.52; O 2.55 -0.92 1.01; O -1.24 -0.67 2.57; O -2.06 1.80 1.42; O 0.33 -3.16 0.94; O 1.58 1.49 2.64; O -2.47 1.43 -1.90; O -0.82 3.33 -0.69", "imaginary_wavenumber_cm⁻¹": 135}, "end": {"metals_about_the_emptied_site": "In2Zn3"}, "end_over_the_start_eV": {"r²SCAN": 0.0, "HSE06": 0.18, "DD-PBE0": 0.18, "HISS": 0.37}, "barrier_eV": {"r²SCAN": 0.47, "HSE06": 0.51, "DD-PBE0": 0.51, "HISS": 0.6}, "barrier's_range_across_methods": {"eV": 0.13, "percent_of_their_mean": 25}, "zero-point_change_eV": -0.05, "rates": {"100 °C": {"prefactor_THz": 29.0, "log10_of_the_rate_per_second": {"r²SCAN": 7.1, "HSE06": 6.5, "DD-PBE0": 6.5, "HISS": 5.3}, "range_in_decades": 1.8}, "250 °C": {"prefactor_THz": 24.0, "log10_of_the_rate_per_second": {"r²SCAN": 8.9, "HSE06": 8.4, "DD-PBE0": 8.4, "HISS": 7.6}, "range_in_decades": 1.3}, "400 °C": {"prefactor_THz": 22.0, "log10_of_the_rate_per_second": {"r²SCAN": 9.8, "HSE06": 9.5, "DD-PBE0": 9.5, "HISS": 8.8}, "range_in_decades": 1.0}}}, {"hop": "the vacancy moves", "saddles_on_the_way": 4, "film's_change": {"furthest_move": "O by 2.24 Å", "move_over_0.5_Å": "5 O and 3 In", "bonds_broken": "7 In–O, 1 Hf–O and 1 Zn–O", "bonds_made": "3 In–O and 2 Zn–O"}, "saddle": {"its_unstable_mode_moves_most": "O", "moving_O's_metals": "Zn at 1.89 Å (4 O), Zn at 1.92 Å (4 O)", "atoms_within_3.5_Å_of_the_moving_O_xyz": "O 0.00 0.00 0.00; Zn 1.44 1.21 0.17; Zn 0.90 -1.53 -0.72; O -2.24 -1.72 -0.03; In -1.18 -0.25 2.76; In -1.27 2.56 1.05; O 2.50 0.60 1.77; O -0.23 1.70 2.72; O 0.80 3.08 0.43; O -2.58 0.93 1.77; O 2.94 0.94 -1.11; Zn -3.01 -0.47 -1.23; O 0.28 -3.43 -0.38; O 1.50 -1.57 -2.71", "imaginary_wavenumber_cm⁻¹": 122}, "end": {"metals_about_the_emptied_site": "In2Zn"}, "end_over_the_start_eV": {"r²SCAN": 0.5, "HSE06": 0.54, "DD-PBE0": 0.53, "HISS": 0.54}, "barrier_eV": {"r²SCAN": 1.14, "HSE06": 1.22, "DD-PBE0": 1.22, "HISS": 1.33}, "barrier's_range_across_methods": {"eV": 0.19, "percent_of_their_mean": 15}, "zero-point_change_eV": -0.03, "rates": {"100 °C": {"prefactor_THz": 4.2, "log10_of_the_rate_per_second": {"r²SCAN": -2.8, "HSE06": -3.8, "DD-PBE0": -3.9, "HISS": -5.3}, "range_in_decades": 2.6}, "250 °C": {"prefactor_THz": 3.6, "log10_of_the_rate_per_second": {"r²SCAN": 1.6, "HSE06": 0.8, "DD-PBE0": 0.8, "HISS": -0.2}, "range_in_decades": 1.8}, "400 °C": {"prefactor_THz": 3.4, "log10_of_the_rate_per_second": {"r²SCAN": 4.0, "HSE06": 3.4, "DD-PBE0": 3.4, "HISS": 2.6}, "range_in_decades": 1.4}}}, {"hop": "the vacancy moves", "saddles_on_the_way": 5, "film's_change": {"furthest_move": "O by 2.41 Å", "move_over_0.5_Å": "8 O and 2 In", "bonds_broken": "6 In–O, 2 Hf–O and 3 Zn–O", "bonds_made": "6 In–O and 3 Zn–O"}, "saddle": {"its_unstable_mode_moves_most": "O", "moving_O's_metals": "In at 2.01 Å (4 O), In at 2.10 Å (6 O)", "atoms_within_3.5_Å_of_the_moving_O_xyz": "O 0.00 0.00 0.00; In 1.36 0.57 -1.37; In -2.01 0.54 -0.30; O -2.38 -1.71 -0.11; Hf -0.68 -2.88 -0.47; O -2.44 0.19 1.81; O 2.83 -0.22 1.09; In -0.03 3.07 0.79; O -0.56 -2.13 -2.33; O -1.68 2.75 -0.55; O -1.95 0.90 -2.49; O 0.75 2.46 -2.19; O 0.77 -0.05 -3.33; O -0.86 -2.91 1.62", "imaginary_wavenumber_cm⁻¹": 133}, "end": {"metals_about_the_emptied_site": "In2Hf"}, "end_over_the_start_eV": {"r²SCAN": 0.68, "HSE06": 0.95, "DD-PBE0": 0.95, "HISS": 1.3}, "barrier_eV": {"r²SCAN": 1.21, "HSE06": 1.46, "DD-PBE0": 1.46, "HISS": 1.8}, "barrier's_range_across_methods": {"eV": 0.59, "percent_of_their_mean": 39}, "zero-point_change_eV": -0.08, "rates": {"100 °C": {"prefactor_THz": 27.0, "log10_of_the_rate_per_second": {"r²SCAN": -3.0, "HSE06": -6.3, "DD-PBE0": -6.3, "HISS": -10.9}, "range_in_decades": 7.9}, "250 °C": {"prefactor_THz": 19.0, "log10_of_the_rate_per_second": {"r²SCAN": 1.6, "HSE06": -0.8, "DD-PBE0": -0.8, "HISS": -4.1}, "range_in_decades": 5.6}, "400 °C": {"prefactor_THz": 16.0, "log10_of_the_rate_per_second": {"r²SCAN": 4.1, "HSE06": 2.3, "DD-PBE0": 2.3, "HISS": -0.3}, "range_in_decades": 4.4}}}], "notes": ["At the start, relaxing in HSE06 led to another structure, with a move of 1.0 Å, so that has no value."]}, {"charge": "0", "start": {"vacant_O_site_in_the_perfect_film": {"its_metals_(and_how_many_O_each_has)": "In at 2.11 Å (5 O), In at 2.15 Å (4 O), In at 2.20 Å (6 O), In at 2.24 Å (5 O)", "Bader_charge_e": -1.28, "electron's_potential_energy_over_the_mean_at_O_eV": -0.67}, "trapped_electrons": {"of_the_highest_filled_level": "In with 4 O has 15% (and gains 0.59 e), In with 4 O has 14% (and gains 0.56 e)", "closest_of_those_metals": "In–In at 2.90 Å, against 3.28 in the perfect film"}}, "search": "14 relaxations at neighbouring places, 21 NEBs and 19 saddles", "ionising": "It can give electrons to the conduction band. In r²SCAN the lowest such way found has its top 1.11 eV over the start. That is only an upper bound, and has no rate, since the band lies well over its true edge at this k-point. That way is lower than any hop that was found at this charge, so in r²SCAN it would probably ionise first.", "hops": [{"hop": "the vacancy moves", "saddles_on_the_way": 3, "film's_change": {"furthest_move": "O by 3.25 Å", "move_over_0.5_Å": "1 O, 4 In and 1 Zn", "bonds_broken": "4 In–O and 4 Zn–O", "bonds_made": "4 In–O and 2 Zn–O"}, "saddle": {"its_unstable_mode_moves_most": "O", "moving_O's_metals": "In at 2.01 Å (5 O), In at 2.08 Å (5 O), In at 2.17 Å (5 O)", "atoms_within_3.5_Å_of_the_moving_O_xyz": "O 0.00 0.00 0.00; In -1.67 -1.11 0.12; In 0.49 1.55 1.30; In 1.70 -0.99 -0.92; O 1.30 0.95 -2.01; Zn -0.60 0.90 -2.40; O -1.56 -0.69 -2.10; In 1.42 -0.90 2.41; O 1.11 -2.75 0.12; O 2.54 1.81 0.60; O -1.42 1.80 2.20; O 0.29 3.32 0.10; O -2.02 -1.49 2.20", "imaginary_wavenumber_cm⁻¹": 62}, "end": {"trapped_electrons": {"of_the_highest_filled_level": "In with 4 O has 21% (and gains 0.72 e), Zn with 3 O has 14% (and gains 0.30 e)", "closest_of_those_metals": "In–Zn at 2.70 Å, against 3.29 in the perfect film"}, "metals_about_the_emptied_site": "In3Zn"}, "end_over_the_start_eV": {"r²SCAN": 0.1, "HSE06": 0.03, "DD-PBE0": 0.04, "HISS": -0.04, "HSE06, relaxed": -0.04}, "barrier_eV": {"r²SCAN": 1.23, "HSE06": 1.12, "DD-PBE0": 1.14, "HISS": 1.06, "HSE06, relaxed": 1.12}, "barrier's_range_across_methods": {"eV": 0.17, "percent_of_their_mean": 15}, "zero-point_change_eV": 0.04, "rates": {"100 °C": {"prefactor_THz": 3.9, "log10_of_the_rate_per_second": {"r²SCAN": -4.0, "HSE06": -2.6, "DD-PBE0": -2.8, "HISS": -1.7, "HSE06, relaxed": -2.6}, "range_in_decades": 2.3}, "250 °C": {"prefactor_THz": 5.1, "log10_of_the_rate_per_second": {"r²SCAN": 0.9, "HSE06": 1.9, "DD-PBE0": 1.7, "HISS": 2.5, "HSE06, relaxed": 1.9}, "range_in_decades": 1.6}, "400 °C": {"prefactor_THz": 5.7, "log10_of_the_rate_per_second": {"r²SCAN": 3.6, "HSE06": 4.3, "DD-PBE0": 4.2, "HISS": 4.8, "HSE06, relaxed": 4.3}, "range_in_decades": 1.3}}}], "notes": ["The search went on past any minimum in which its electrons stayed on the same two metals, or in the same lone pair of a Sn, Sb or Ge, and counted that as its own site."]}], "note_on_the_runs": "A run of rough relaxations has up to four, with the time of all and the steps of the longest.", "run_times": ["rough r²SCAN relaxations of a search, in our DFT code, 11 runs (144 atoms): 145 to 837 s each on 4 vCPUs (AMD EPYC, Intel Xeon).", "rough r²SCAN bands, with their saddles and descents, in our DFT code, 55 runs (144 atoms): 200 to 5,603 s each on 4 vCPUs (AMD EPYC, AMD EPYC 9755, Intel Xeon).", "r²SCAN saddle search and single point, in our DFT code, 5 runs (144 atoms): 480 to 896 s each on 8 vCPUs (Intel Xeon).", "single points in HSE06, DD-PBE0, HISS, with the search for lower states, in our DFT code, 8 runs (144 atoms): 40 to 108 s each on one H100.", "HSE06 saddle search and single point, in our DFT code, 4 runs (144 atoms): 27 to 50 s each on one H100.", "r²SCAN relaxation and single point, in our DFT code, 4 runs (144 atoms): 273 to 737 s each on 8 vCPUs (AMD EPYC, Intel Xeon).", "HSE06 relaxation and single point, in our DFT code, 4 runs (144 atoms): 23 to 41 s each on one H100.", "the whole cell's rough r²SCAN force constants, by finite differences, in our DFT code, 7 runs (144 atoms): 138 to 172 s each on one H100.", "single points in r²SCAN, HSE06, DD-PBE0, HISS, with the search for lower states, in our DFT code, 2 runs (144 atoms): 50 s each on one H100."]}